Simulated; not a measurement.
{"formula": "Gd6Al2SiS14", "space_group": "P3", "property": "orbital make-up of the electronic states", "method": {"name": "r²SCAN, with Löwdin's projections of the states", "program": "our DFT code", "known_error": "In our tests on 61 crystals, our DFT code and VASP agreed within 0.05 eV on a centre and 1 point on a share nine times in ten, but another choice of orbitals often changes a share by 10 to 60% of itself, and typically moves a centre by 0.1 eV, or by 0.3 for an early metal's d and 0.7 for a metal's p."}, "notes": ["Our DFT code projects the states on free atoms' orbitals, made orthogonal by Löwdin's method, and our own script averages over energy, so counts and shares are approximate.", "A shell's centre is the mean energy of the middle 80% of its filled states, over all its element's atoms, and its marks are the means around their 10% and 90% points. Its count includes its share of the bonds, so a formally empty shell has one too.", "r²SCAN puts Gd's filled 4f states about 3 eV too high, and its empty ones too low.", "Energies are from the valence-band top, and states are counted down to −12 eV, or −17 for Gd 5d, Al 3p, Si 3p and S 3p. A shell may have gaps between its marks, so its centre is a mean and needn't be a level. Weight in a distant band can pull a mark far out, and the centre too.", "The shares of the highest filled and the lowest empty state are means over any states that are degenerate with them. Those within 0.3 eV can differ, since a flatter band nearby can outweigh that state.", "The rest of the states lies in shells that aren't named, such as most elements' outer s, or in no orbital, as between the atoms. Most metals' empty p shells aren't projected on, so their neighbours' counts and shares take in part of that weight.", "The d shell of Gd is wide enough to take in part of the neighbours' states, so its weight in the filled states can be too high.", "These states are calculated without spin–orbit coupling, which would split Gd 4f.", "The remaining notes are on the crystal's structure and ground state.", "The gap in r²SCAN is typically 20 to 30% too narrow, by our tests.", "r²SCAN can choose the wrong magnetic order, or give one to a crystal that really has none."], "caution": "The crystal's structure or ground state is in some doubt; see the notes after the results.", "structure": {"cell": {"a": 9.836, "c": 5.866}, "sites": [["Gd", "3d", 0.1082, 0.2992, 0], ["Gd", "3d", 0.4681, 0.4358, 0.5163], ["Al", "1a", 0, 0, 0.5871], ["Al", "1b", "1/3", "2/3", 0.7116], ["Si", "1c", "2/3", "1/3", 0.0944], ["S", "1a", 0, 0, 0.212], ["S", "1c", "2/3", "1/3", 0.7347], ["S", "3d", 0.0983, 0.5727, 0.9449], ["S", "3d", 0.183, 0.4263, 0.4818], ["S", "3d", 0.2393, 0.1476, 0.7405], ["S", "3d", 0.4399, 0.1886, 0.2378]], "relaxed_in": "r²SCAN", "starting_structure": "a guess, made by putting other elements into another crystal's structure, and relaxing or resizing it with learned potentials"}, "values": {"filled_shells": {"Gd 5d": {"electrons_per_atom": 1.8, "centre_eV": null, "lower_mark_eV": null, "upper_mark_eV": -1.0}, "Gd 4f": {"electrons_per_atom": 7.1, "centre_eV": -4.38, "lower_mark_eV": -4.5, "upper_mark_eV": -4.3}, "Al 3p": {"electrons_per_atom": 1.6, "centre_eV": null, "lower_mark_eV": null, "upper_mark_eV": -1.8}, "Si 3p": {"electrons_per_atom": 2.2, "centre_eV": null, "lower_mark_eV": null, "upper_mark_eV": -2.9}, "S 3p": {"electrons_per_atom": 4.7, "centre_eV": -2.14, "lower_mark_eV": -4.3, "upper_mark_eV": -0.6}}, "shares_within_0.3_eV_of_the_valence_band_top_percent": {"S 3p": 90, "Gd 5d": 5, "Gd 4f": 2, "Al 3p": 1, "the rest": 3}, "shares_within_0.3_eV_of_the_conduction_band_bottom_percent": {"Gd 4f": 94, "Gd 5d": 3, "S 3p": 1, "the rest": 2}, "shares_of_the_highest_filled_state_percent": {"S 3p": 93, "Gd 5d": 3, "Gd 4f": 1, "Al 3p": 1, "the rest": 3}, "shares_of_the_lowest_empty_state_percent": {"Gd 4f": 46, "Gd 5d": 42, "S 3p": 2, "Si 3p": 1, "Al 3p": 1, "the rest": 8}}, "ground_state": {"method": "r²SCAN", "program": "our DFT code", "energy_above_hull_meV_per_atom": 0, "magnetic_order": "ferrimagnetic", "kind_of_order_is_decided_in_this_method": false}, "notes_on_the_results": {"notes": ["Part of Gd 5d lies far down, among the s bands, which pull its lower mark down to −11.8 eV, and can pull its centre too, which comes out at −3.51 eV, so neither is given as a value.", "Part of Al 3p lies far down, among the s bands, which pull its lower mark down to −12.0 eV, and can pull its centre too, which comes out at −6.56 eV, so neither is given as a value.", "Part of Si 3p lies far down, among the s bands, which pull its lower mark down to −12.6 eV, and can pull its centre too, which comes out at −7.01 eV, so neither is given as a value.", "The remaining notes are on the crystal's structure and ground state.", "The magnetic order is undecided, since the lowest states are too close to rank with confidence. Its opposed Gd moments are equal, as in an antiferromagnet, and it counts as ferrimagnetic only because no symmetry relates their sites."]}, "run_times": {"this_property": ["Our DFT code, r²SCAN single point with density of states (23 atoms, 45 k-points, 490-point k-mesh for the density of states, spin-polarised): 15 min on 16 vCPUs (Intel Xeon)."]}}